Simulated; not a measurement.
{"title": "Na dissolved in NbO-type WN", "series": ["Guests in NbO-type WN, between the sites", "Guests in NbO-type WN, on the W site", "Na in conducting nitrides, between the sites", "Na in conducting nitrides, on a metal's site"], "method": "Plane-wave PAW DFT in our DFT code, in a neutral periodic cell of the ideal crystal, of fixed size, at 0 K, with no zero-point energy or spin–orbit coupling. The learned potential PET-OMat-S 1.0 proposed starting structures, and gives none of the values. r²SCAN relaxed them with quicker settings: a 2×2×2 k-mesh, a smearing of 0.2 eV, coarser grids, larger cores for a host's late metals, and plane waves that fade out around 390 eV. r²SCAN's energies are single points at those structures, on a 6×6×6 mesh (interpolated from a coarser one) with that cutoff at 510 eV and a search for lower electronic and magnetic states, and are extrapolated from a smearing of 0.1 eV to none. PBEsol, RPBE and optB86b-vdW gave single points on the coarse mesh, with spin only where r²SCAN has moments and with those structures stretched to each one's own lattice, and take r²SCAN's correction for the mesh.", "definitions": "A solution energy is that of putting one guest atom in the crystal, and is positive where that costs energy. The guest comes from body-centred cubic Na. A removed host atom goes to a reservoir at either of two limits. Each is where the host meets that pure element (body-centred cubic W; N₂ gas) or, if that comes first, where the other element's vacancies cost nothing. Each method has its own limits, which are named as in r²SCAN. These are outer bounds, which ignore antisites, the host's other compounds and any that the guest would form. A relaxation volume is by how much the defect would swell a free crystal, from the cell's pressure. The strain energy is roughly what that swelling would take off the solution energy, and hasn't been taken off. A route's highest saddle includes the making of any vacancy, and so is its activation energy in equilibrium, along its easiest direction. Routes and sites that aren't listed aren't compared, and may be lower.", "known_errors": "These solution energies haven't been checked against measurements. Interstitials' barriers in compounds haven't been checked against measurements. In tests, a final mesh 1.6 times as dense moved 9 solution energies by 0.03 eV on average (0.9% of their size, and 0.06 eV at most). Cells of twice the size moved 15 solution energies by 0.05 eV on average (1.4% of their size, and 0.19 eV at most). VASP in our DFT code's place moved 9 solution energies by 0.01 eV on average (0.3% of their size, and 0.03 eV at most).", "host": {"name": "NbO-type WN", "structure": "NbO type, which is rock salt with ordered vacancies on a quarter of both sites", "space_group": "Pm-3m (221)", "r²SCAN lattice constants, Å": [4.101, 4.101, 4.101], "r²SCAN bulk modulus, GPa": 371, "supercell": "96 sites, at least 11.6 Å from their images", "formation energy, eV per atom": {"r²SCAN": -0.48, "PBEsol": -0.55, "RPBE": -0.24, "optB86b-vdW": -0.54}, "r²SCAN mean Bader charges, e": {"W": 1.51, "N": -1.51}, "r²SCAN chemical potentials, in eV from the pure elements'": {"W-rich": {"W": 0.0, "N": -0.96}, "N-rich": {"W": -0.96, "N": 0.0}}}, "sites": {"on the W site": {"solution energy, eV": {"against pure W": {"r²SCAN": 3.48, "PBEsol": 3.9, "RPBE": 3.52, "optB86b-vdW": 3.58}, "W-rich": {"r²SCAN": 3.48, "PBEsol": 3.9, "RPBE": 3.52, "optB86b-vdW": 3.58}, "N-rich": {"r²SCAN": 2.52, "PBEsol": 2.81, "RPBE": 3.04, "optB86b-vdW": 2.5}}, "agreement": "r²SCAN, PBEsol, RPBE and optB86b-vdW put its value against pure W from 3.48 to 3.90 eV, a spread of 12% of r²SCAN's value.", "in r²SCAN": {"guest's nearest atoms' distances, Å": {"N": [2.15, 2.15, 2.16, 2.16]}, "guest's Bader charge, e": 0.79, "guest's Bader volume, Å³": 6.0, "guest's moment, μB": 0.0, "relaxation volume, Å³": 2.5, "those distances in the perfect crystal, Å": {"N": [2.05, 2.05, 2.05, 2.05]}, "guest's distance from the site, Å": 0.0, "largest move of a host atom, Å": 0.11, "strain energy of the fixed cell, eV": 0.01, "atoms around the guest (x y z from it, Å)": "N 2.15 0.00 0.00; N -2.15 0.00 0.00; N 0.00 0.00 2.16; N 0.00 0.00 -2.16; W 2.12 -1.99 0.00; W -2.12 1.99 0.00; W -2.12 -1.99 0.00; W 2.12 1.99 0.00; W 0.00 2.00 2.12; W 0.00 2.00 -2.12; W 0.00 -2.00 -2.12; W 0.00 -2.00 2.12"}}, "added, as an interstitial": {"solution energy, eV": {"r²SCAN": 0.74, "PBEsol": 0.73, "RPBE": 1.23, "optB86b-vdW": 0.64}, "agreement": "r²SCAN, PBEsol, RPBE and optB86b-vdW put it from 0.64 to 1.23 eV, a spread of 80% of r²SCAN's value.", "in r²SCAN": {"form": "The guest lies off the sites, 2.05 Å from the nearest.", "guest's nearest atoms' distances, Å": {"N": [2.12, 2.12, 2.12, 2.12, 2.12, 2.12]}, "guest's Bader charge, e": 0.8, "guest's Bader volume, Å³": 5.1, "guest's moment, μB": 0.0, "relaxation volume, Å³": 5.5, "atoms around the guest (x y z from it, Å)": "N 0.00 0.00 -2.12; N 0.00 0.00 2.12; N 0.00 -2.12 0.00; N -2.12 0.00 0.00; N 2.12 0.00 0.00; N 0.00 2.12 0.00; W 0.00 2.08 2.08; W 2.08 0.00 -2.08; W -2.08 0.00 -2.08; W 0.00 -2.08 2.08; W 0.00 -2.08 -2.08; W -2.08 0.00 2.08; W 2.08 0.00 2.08; W 0.00 2.08 -2.08; W -2.08 -2.08 0.00; W 2.08 -2.08 0.00; W -2.08 2.08 0.00; W 2.08 2.08 0.00", "strain energy of the fixed cell, eV": 0.03}}}, "compared": {"W-rich": {"lowest of these sites": {"r²SCAN": "interstitial", "PBEsol": "interstitial", "RPBE": "interstitial", "optB86b-vdW": "interstitial"}, "each route's highest saddle over the guest on its lowest site, eV": {"as an interstitial": {"r²SCAN": 6.84, "PBEsol": 6.94, "RPBE": 6.49, "optB86b-vdW": 6.71}}}, "N-rich": {"lowest of these sites": {"r²SCAN": "interstitial", "PBEsol": "interstitial", "RPBE": "interstitial", "optB86b-vdW": "interstitial"}, "each route's highest saddle over the guest on its lowest site, eV": {"as an interstitial": {"r²SCAN": 6.84, "PBEsol": 6.94, "RPBE": 6.49, "optB86b-vdW": 6.71}}}}, "run_times": ["r²SCAN relaxation of the perfect supercell, in our DFT code (96 atoms): 46 s on 16 vCPUs (AMD EPYC).", "r²SCAN single points at the full cutoff, on the fine mesh with a search for lower electronic states, and on the coarse mesh, in our DFT code, 4 runs (96 to 97 atoms): 579 to 2,034 s each on 16 vCPUs (AMD EPYC, Intel Xeon).", "single points in PBEsol, RPBE, optB86b-vdW, in our DFT code, 3 runs (96 to 97 atoms): 85 to 1,125 s each on 8 vCPUs (AMD EPYC, AMD EPYC 9755, Intel Xeon).", "relaxations of a reference crystal or molecule in each functional, in our DFT code, 8 runs (1 to 6 atoms): 7 to 14 s each on 8 vCPUs (AMD EPYC).", "a search for single sites' forms with the learned potential PET-OMat-S 1.0, which only proposes structures (96 atoms): 69 s on 4 vCPUs (AMD EPYC).", "r²SCAN relaxations of one site, in our DFT code (96 atoms): 178 s on 8 vCPUs (Intel Xeon).", "a search for forms and paths with the learned potential PET-OMat-S 1.0, which only proposes structures, 2 runs (97 atoms): 690 to 893 s each on 8 vCPUs (Intel Xeon).", "a stretch of the search for the lowest path, which is many r²SCAN relaxations and elastic bands, in our DFT code, 4 runs (97 atoms): 61 to 2,904 s each on 16 vCPUs (AMD EPYC, Intel Xeon).", "a search for forms and paths with the learned potential PET-MAD-S 1.6, which only proposes structures (97 atoms): 3,752 s on 8 vCPUs (AMD EPYC)."]}